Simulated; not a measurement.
{"formula": "Ba5Sn2As6", "space_group": "Pbam", "property": "effective masses", "method": {"name": "r²SCAN+rVV10 without spin–orbit coupling or phonons, as the bare bands' conductivity masses, averaged over each edge's carriers at 300 K", "program": "The DFT code and BoltzTraP2 26.3.1"}, "notes": ["A carrier's mass is the harmonic mean over directions.", "The distance to the next band is the least at one k-point, among the states within 0.1 eV of the edge.", "Spin–orbit coupling on its heavy atoms can change the masses markedly."], "caution": "Some of these results are doubtful; see the notes after them.", "values": {"electron_mass_mₑ": 0.21, "electron_masses_by_direction_mₑ": {"along c": 0.13, "along b": 0.25, "along a": 0.33}, "electron_density_of_states_mass_mₑ": 0.19, "effective_density_of_conduction_states_at_300_K_per_cm3": 2.1e+18, "conduction_bottom_at": "Γ", "distance_to_the_next_conduction_band_eV": 0.25, "hole_mass_mₑ": 0.57, "hole_masses_by_direction_mₑ": {"along c": 0.21, "along a": 3.1, "along b": 3.2}, "hole_density_of_states_mass_mₑ": 1.6, "effective_density_of_valence_states_at_300_K_per_cm3": 5.3e+19, "valence_top_at": "Γ", "distance_to_the_next_valence_band_eV": 0.0}, "structure": {"cell": {"a": 13.071, "b": 14.835, "c": 4.365}, "sites": [["Ba", "2a", 0, 0, 0], ["Ba", "4g", 0.1202, 0.2398, 0], ["Ba", "4g", 0.1261, 0.5694, 0], ["Sn", "4h", 0.2178, 0.8986, 0.5], ["As", "4g", 0.1392, 0.8102, 0], ["As", "4h", 0.0821, 0.3978, 0.5], ["As", "4h", 0.1744, 0.0722, 0.5]], "relaxed_in": "r²SCAN+rVV10", "starting_structure": "a guess, made by putting other elements into another crystal's structure, and relaxing or resizing it with learned potentials"}, "ground_state": {"method": "r²SCAN+rVV10", "program": "dft", "energy_above_hull_meV_per_atom": 0, "magnetic_order": "none"}, "notes_on_the_results": {"notes": ["The gap of these bands, 0.23 eV, is well under HSE06's with spin–orbit coupling, 0.47, so a light band's mass is probably too light.", "The remaining notes are on the crystal's structure and ground state.", "The ground state's band edges weren't searched for again with spin–orbit coupling, so its gap with that may be too wide.", "In r²SCAN+rVV10, a gap as narrow as this crystal's is often half the real one, or less."], "on_the_method": {"known_error": "These bands' gap is far from HSE06's, which our tests don't cover, and a light band's mass can then be off by a factor of two or more."}}, "run_times": {"this_property": ["r²SCAN+rVV10 single point with band energies, 7 runs (26 atoms, 32 k-points): from 16 s (bands at 1 k-point) to 2.1 min (bands at 320 k-points) on 16 vCPUs (Intel Xeon), summing to 9.0 min.", "BoltzTraP2, band interpolation and Boltzmann transport (26 atoms, 10 bands, 532 irreducible k-points): 12 s on 4 vCPUs (Intel Xeon).", "Together these used 2.4 vCPU-hours."]}}